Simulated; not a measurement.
{"material": "P-4m2 Si₃Ge(112) [diamond structure (110)] on Amm2 La₄O₄Se₃(110)", "family": "junctions of semiconductors and insulators", "design": {"substrate": "La4O4Se3", "film": "Si3Ge", "fit": 1}, "method": "One abrupt interface between two stoichiometric slabs in vacuum, at 0 K, with the film strained to the substrate. Indices are on the axes of each space group's standard setting. Each crystal was relaxed beforehand in r²SCAN+rVV10 in VASP. The learned potential PET-MAD ranked its faces and endings, and with D3 chose the arrangement, and but for magnetic metals and some other magnets set the film's thinning and inner displacements and each slab's far face, which DFT holds as they are. r²SCAN+rVV10 in our DFT code (PAW, 480 eV, dipole correction) relaxed up to 6 Å on each side of the interface, and the same atoms of each slab alone, for up to three pairs of endings. The values are those of the pair with the highest work of separation less the cost of its two cuts, which is the potential's less what the bare slabs gain in DFT. Band edges are those of the unstrained bulk crystals in HSE06, plus any spin–orbit shift from r²SCAN in VASP, lined up by the atoms' potentials in each slab's middle, and followed to the interface along any field there.", "check_against_measurements": {"summary": "The valence offsets were compared with published measurements on 103 pairs, whatever face was measured, and the conduction offsets on 40, many of them derived from measured gaps. They were 0.91 and 0.93 eV off (root mean square). Half of the valence offsets were within 0.38 eV, but 19 missed by over 1 eV, and the worst by 3.9 eV. Sorted afterwards, those with a face that is said to be made neutral by a partly filled plane, or with a warning of a field, did no better than predicting no change, and those with a gap of over 6 eV were about 1.2 eV off. The work and the dipole are unchecked. About a fifth of the library was added after this comparison: most of its magnets, ordered alloys and semimetals, every crystal of over 24 atoms, and those with Pr, Nd or a noble gas.", "properties": {"valence offset": {"bar": "missed, with a mean error in a change of 0.92 eV, against a bar of 0.35 and 1.76 for predicting no change", "least_change_taken_as_resolved": "0.95 eV"}, "conduction offset": {"bar": "missed, with a mean error in a change of 0.70 eV, against a bar of 0.35 and 1.42 for predicting no change", "least_change_taken_as_resolved": "0.95 eV"}}}, "known_limit": "Our DFT code often warns that a k-mesh, which is shifted off Γ, lacks the crystal's symmetry. For 107 bulk crystals with that warning, the HSE06 gaps were within 0.1 eV of VASP's. Its effect on the slabs is untested.", "warnings": ["Si₃Ge is a small ordered cell, which stands for a crystal whose mixed atoms are usually disordered. Its gap and band edges may differ from a random one's by a few tenths of an eV.", "Nothing tests how far the two crystals would react in time, or whether this interface could be grown. Other faces, endings or oxygen contents can give very different values."], "caution": "Some of these results are doubtful; see the notes after them.", "substrate": {"formula": "La4O4Se3", "space_group": "Amm2", "lattice_lengths_A": [8.534, 4.092, 13.157], "face": "(110)", "cells_in_the_ending": 1, "outer_planes_before_relaxing": "LaO, Se at 0.4 Å, La₂O₂Se at 0.9 Å, Se at 1.5 Å (the cut goes through a plane of La₂O₂, and leaves it partly filled, with LaO)", "on_the_relaxed_bare_face": "each element's outermost atom lies at a depth of 0.0 Å for Se, 0.6 Å for O and 0.7 Å for La", "hse06_gap_eV": 2.23, "r2scan_rvv10_gap_without_spin_orbit_coupling_eV": 1.81, "spin_orbit_coupling_included": true, "bare_ionisation_energy_eV": 5.72, "bare_electron_affinity_eV": 3.5}, "film": {"formula": "Si3Ge", "space_group": "P-4m2", "lattice_lengths_A": [3.868, 3.868, 5.496], "face": "(112)", "cells_in_the_ending": 1, "outer_planes_before_relaxing": "Si₃Ge, Si₃Ge at 2.0 Å", "on_the_relaxed_bare_face": "each element's outermost atom lies at a depth of 0.0 Å for Ge and 0.2 Å for Si", "note": "The lattice lengths are the unstrained crystal's, and the bare levels the strained film's.", "hse06_gap_eV": 0.82, "r2scan_rvv10_gap_without_spin_orbit_coupling_eV": 0.47, "spin_orbit_coupling_included": true, "bare_ionisation_energy_eV": 5.21, "bare_electron_affinity_eV": 4.39}, "fit": "3 cells of Si₃Ge(112) on 1 of La₄O₄Se₃(110), with [20-1] along [1-10], in 124.5 Å² and 266 atoms; the film is strained by −0.3% and −1.9% in the plane and +0.8% along its normal", "values": {"valence_offset_eV": 1.48, "conduction_offset_eV": 0.08, "work_of_separation_J_per_m2": 1.75, "shortest_distance_across_A": 1.62, "interface_dipole_eV": 0.97, "alignment": "between types I and II, as the two conduction edges are nearly level"}, "standard_errors": {}, "definitions": {"valence_offset_eV": "The film's valence edge less the substrate's.", "conduction_offset_eV": "The film's conduction edge less the substrate's.", "work_of_separation_J_per_m2": "The energy to part the interface into two relaxed slabs, with the film still strained.", "shortest_distance_across_A": "The shortest distance between an atom of the substrate and one of the film.", "interface_dipole_eV": "How far joining raises the film's levels against the substrate's, from where a common vacuum level puts them."}, "search": ["the learned potential PET-MAD, with D3's dispersion, relaxed 32 placings, and has a work of separation of 1.71 J/m² for this one", "La₄O₄Se₃ ends, before relaxing and in one cell of its face, in LaO, Se at 0.4 Å, La₂O₂Se at 0.9 Å, Se at 1.5 Å (the cut goes through a plane of La₂O₂, and leaves it partly filled, with LaO)", "Si₃Ge ends, before relaxing and in one cell of its face, in Si₃Ge, Si₃Ge at 2.0 Å", "Si₃Ge's indices are on its ordered cell's axes, and its (112) is the (110) face of its parent diamond structure", "the far face of Si₃Ge, away from the interface, is capped with hydrogen, which the count of atoms includes"], "other_endings": [], "bonding": "shortest distance across 1.62 Å (Si–O, the film's atom first); contacts within 1.17 times their covalent radii and 0.7 Å of both atoms' shortest: Si–O 1.6 per nm² at 1.62–1.66 Å, Si–Se 2.4 per nm² at 2.31–2.36 Å, Si–La 4.0 per nm² at 2.97–3.64 Å, Ge–La 3.2 per nm² at 3.03–3.55 Å", "structure": {"cell_A": [[9.465, 0.0, 0.0], [0.0, 13.157, 0.0], [0.0, 0.0, 56.0]], "symbols": "O La Se La La O O Se Se La O O La Se La La O O Se Se La O O La Se La La O O Se Se La O O La Se La La O O Se Se La O O La Se La La O O Se Se La O O La Se La La O O Se Se La O O La Se La La O O Se Se La O O La Se La La O O Se Se La O O La Se La La O O Se Se La O O La Se La La O O Se Se La O Si Ge Si Si Si Ge Si Si Si Ge Si Si Si Ge Si Si Si Ge Si Si Si Ge Si Si Si Ge Si Si Si Ge Si Si Si Ge Si Si Si Ge Si Si Si Ge Si Si Si Ge Si Si H H H H Si Ge Si Si Si Ge Si Si Si Ge Si Si Si Ge Si Si Si Ge Si Si Si Ge Si Si Si Ge Si Si Si Ge Si Si Si Ge Si Si Si Ge Si Si Si Ge Si Si Si Ge Si Si H H H H Si Ge Si Si Si Ge Si Si Si Ge Si Si Si Ge Si Si Si Ge Si Si Si Ge Si Si Si Ge Si Si Si Ge Si Si Si Ge Si Si Si Ge Si Si Si Ge Si Si Si Ge Si Si H H H H", "substrate_atoms": 110, "positions_from_the_learned_potential_A": [[7.81, 1.24, 6.83], [3.29, 2.44, 6.99], [8.0, 4.89, 6.68], [1.1, 6.61, 7.83], [6.4, 0.03, 7.69], [1.55, 1.46, 7.61], [5.75, 8.11, 7.81], [1.88, 10.69, 7.6], [5.86, 4.38, 7.72], [8.92, 2.4, 8.35], [9.07, 7.75, 8.65], [4.27, 1.09, 8.34], [4.16, 9.13, 8.76], [8.41, 11.26, 8.84], [2.22, 13.11, 9.39], [6.93, 6.92, 9.2], [2.3, 7.63, 9.36], [7.05, 1.35, 9.51], [2.72, 4.25, 9.19], [6.17, 11.2, 9.99], [0.5, 9.07, 10.35], [0.47, 1.21, 10.33], [5.06, 7.72, 10.5], [5.14, 2.4, 10.41], [9.19, 4.72, 10.65], [3.24, 6.55, 11.34], [8.02, 0.18, 11.31], [3.27, 1.16, 11.2], [7.98, 8.14, 11.32], [3.3, 10.73, 11.36], [6.94, 4.67, 11.72], [1.44, 2.43, 12.13], [1.4, 7.76, 12.18], [6.03, 1.18, 12.22], [5.98, 9.02, 12.25], [0.55, 11.29, 12.59], [4.16, 13.16, 13.12], [8.89, 6.82, 13.12], [4.16, 7.72, 13.12], [8.89, 1.53, 13.12], [4.16, 4.08, 13.12], [7.77, 11.29, 13.66], [2.34, 9.02, 14.0], [2.28, 1.18, 14.02], [6.92, 7.76, 14.07], [6.86, 2.44, 14.1], [1.43, 4.71, 14.43], [5.04, 6.58, 14.97], [0.31, 0.24, 14.97], [5.04, 1.14, 14.97], [0.31, 8.11, 14.97], [5.04, 10.66, 14.97], [8.65, 4.71, 15.51], [3.22, 2.44, 15.84], [3.17, 7.76, 15.87], [7.8, 1.18, 15.91], [7.75, 9.02, 15.94], [2.32, 11.29, 16.28], [5.93, 13.16, 16.81], [1.19, 6.82, 16.81], [5.93, 7.72, 16.81], [1.19, 1.53, 16.81], [5.93, 4.08, 16.81], [0.07, 11.29, 17.35], [4.11, 9.02, 17.69], [4.05, 1.18, 17.71], [8.69, 7.76, 17.76], [8.63, 2.44, 17.79], [3.2, 4.71, 18.12], [6.81, 6.58, 18.66], [2.08, 0.24, 18.66], [6.81, 1.14, 18.66], [2.08, 8.11, 18.66], [6.81, 10.66, 18.66], [0.96, 4.71, 19.2], [4.99, 2.46, 19.52], [4.91, 7.75, 19.56], [0.12, 1.2, 19.59], [0.03, 9.02, 19.62], [4.17, 11.29, 20.0], [7.72, 0.03, 20.49], [2.9, 6.78, 20.49], [7.65, 7.73, 20.53], [3.02, 1.51, 20.45], [7.7, 4.13, 20.55], [1.91, 11.27, 21.0], [5.81, 8.97, 21.31], [5.81, 1.21, 21.44], [0.94, 7.75, 21.43], [1.01, 2.5, 21.45], [4.97, 4.7, 21.83], [8.54, 6.63, 22.44], [3.85, 0.22, 22.34], [8.66, 1.18, 22.34], [3.78, 8.07, 22.34], [8.52, 10.73, 22.19], [2.73, 4.69, 22.87], [6.86, 2.5, 23.19], [6.55, 7.84, 23.26], [1.94, 1.12, 22.99], [1.75, 9.03, 23.3], [6.46, 12.51, 24.45], [0.32, 13.08, 23.96], [4.54, 6.74, 24.17], [9.3, 8.02, 24.1], [5.99, 2.96, 25.17], [9.23, 4.07, 24.27], [2.97, 11.57, 24.58], [7.61, 9.36, 24.72], [2.85, 8.08, 25.21], [8.83, 3.33, 48.11], [6.47, 3.37, 48.09], [0.18, 1.15, 48.08], [5.67, 5.59, 48.07], [8.84, 0.06, 46.17], [0.15, 4.45, 46.16], [6.47, 6.64, 46.14], [5.66, 2.29, 46.14], [5.7, 5.54, 44.22], [0.16, 1.17, 44.21], [6.47, 3.34, 44.2], [8.81, 3.39, 44.18], [5.7, 2.25, 42.27], [6.47, 6.65, 42.26], [0.16, 4.44, 42.25], [8.81, 0.11, 42.24], [8.85, 3.35, 40.32], [6.47, 3.37, 40.31], [0.15, 1.15, 40.3], [5.65, 5.59, 40.29], [8.84, 0.06, 38.36], [0.15, 4.47, 38.35], [6.46, 6.64, 38.34], [5.64, 2.31, 38.34], [5.68, 5.55, 36.41], [0.14, 1.18, 36.4], [6.45, 3.36, 36.39], [8.79, 3.41, 36.38], [5.67, 2.27, 34.46], [6.44, 6.67, 34.45], [0.13, 4.46, 34.44], [8.78, 0.13, 34.43], [8.82, 3.37, 32.5], [6.44, 3.39, 32.49], [0.12, 1.17, 32.48], [5.62, 5.61, 32.48], [8.81, 0.11, 30.57], [0.11, 4.46, 30.48], [6.43, 6.66, 30.55], [5.66, 2.32, 30.49], [5.67, 5.55, 28.63], [0.2, 1.26, 28.68], [6.42, 3.35, 28.51], [8.8, 3.46, 28.4], [5.48, 2.27, 26.55], [3.08, 2.07, 26.33], [0.39, 4.57, 26.47], [8.85, 0.18, 26.79], [9.34, 4.07, 49.3], [5.92, 2.61, 49.32], [9.18, 0.41, 49.29], [6.17, 6.33, 49.27], [5.67, 12.1, 48.11], [3.31, 12.14, 48.09], [6.49, 9.92, 48.08], [2.51, 1.2, 48.07], [5.69, 8.83, 46.17], [6.46, 0.06, 46.16], [3.32, 2.25, 46.14], [2.51, 11.07, 46.14], [2.54, 1.15, 44.22], [6.47, 9.94, 44.21], [3.31, 12.11, 44.2], [5.66, 12.16, 44.18], [2.55, 11.02, 42.27], [3.32, 2.27, 42.26], [6.47, 0.05, 42.25], [5.66, 8.88, 42.24], [5.69, 12.12, 40.32], [3.31, 12.14, 40.31], [6.46, 9.92, 40.3], [2.5, 1.21, 40.29], [5.69, 8.83, 38.36], [6.46, 0.08, 38.35], [3.3, 2.25, 38.34], [2.49, 11.08, 38.34], [2.52, 1.16, 36.41], [6.45, 9.96, 36.4], [3.29, 12.13, 36.39], [5.64, 12.18, 36.38], [2.52, 11.04, 34.46], [3.29, 2.29, 34.45], [6.44, 0.07, 34.44], [5.63, 8.9, 34.43], [5.66, 12.14, 32.5], [3.28, 12.16, 32.49], [6.43, 9.94, 32.48], [2.47, 1.23, 32.48], [5.65, 8.85, 30.58], [6.43, 0.07, 30.5], [3.31, 2.27, 30.54], [2.48, 11.09, 30.5], [2.57, 1.27, 28.54], [6.43, 9.93, 28.61], [3.27, 12.18, 28.56], [5.61, 12.16, 28.49], [2.41, 10.96, 26.73], [0.05, 11.02, 26.6], [6.54, 0.16, 26.64], [5.54, 8.7, 26.8], [6.19, 12.84, 49.3], [2.77, 11.38, 49.32], [6.02, 9.18, 49.29], [3.01, 1.94, 49.27], [2.52, 7.71, 48.11], [0.16, 7.75, 48.09], [3.33, 5.53, 48.08], [8.82, 9.98, 48.07], [2.53, 4.44, 46.17], [3.3, 8.83, 46.16], [0.16, 11.02, 46.14], [8.82, 6.68, 46.14], [8.85, 9.92, 44.22], [3.31, 5.55, 44.21], [0.16, 7.73, 44.2], [2.5, 7.77, 44.18], [8.86, 6.63, 42.27], [0.16, 11.04, 42.26], [3.32, 8.82, 42.25], [2.5, 4.49, 42.24], [2.54, 7.73, 40.32], [0.16, 7.75, 40.31], [3.31, 5.54, 40.3], [8.81, 9.98, 40.29], [2.53, 4.45, 38.36], [3.3, 8.86, 38.35], [0.15, 11.03, 38.34], [8.8, 6.7, 38.34], [8.83, 9.94, 36.41], [3.3, 5.57, 36.4], [0.14, 7.74, 36.39], [2.48, 7.8, 36.38], [8.83, 6.65, 34.46], [0.13, 11.06, 34.45], [3.29, 8.84, 34.44], [2.48, 4.51, 34.43], [2.51, 7.75, 32.5], [0.13, 7.77, 32.49], [3.28, 5.56, 32.48], [8.78, 10.0, 32.48], [2.5, 4.45, 30.57], [3.27, 8.85, 30.52], [0.13, 11.07, 30.55], [8.76, 6.68, 30.56], [8.81, 9.99, 28.61], [3.28, 5.46, 28.57], [0.12, 7.79, 28.69], [2.44, 7.68, 28.6], [8.71, 6.52, 26.98], [6.42, 6.44, 26.55], [3.23, 8.76, 26.68], [2.73, 4.49, 26.46], [3.03, 8.45, 49.3], [9.08, 7.0, 49.32], [2.87, 4.79, 49.29], [9.32, 10.71, 49.27]], "relaxed_positions_A": [[7.81, 1.24, 6.83], [3.29, 2.44, 6.99], [8.0, 4.89, 6.68], [1.1, 6.61, 7.83], [6.4, 0.03, 7.69], [1.55, 1.46, 7.61], [5.75, 8.11, 7.81], [1.88, 10.69, 7.6], [5.86, 4.38, 7.72], [8.92, 2.4, 8.35], [9.07, 7.75, 8.65], [4.27, 1.09, 8.34], [4.16, 9.13, 8.76], [8.41, 11.26, 8.84], [2.22, 13.11, 9.39], [6.93, 6.92, 9.2], [2.3, 7.63, 9.36], [7.05, 1.35, 9.51], [2.72, 4.25, 9.19], [6.17, 11.2, 9.99], [0.5, 9.07, 10.35], [0.47, 1.21, 10.33], [5.06, 7.72, 10.5], [5.14, 2.4, 10.41], [9.19, 4.72, 10.65], [3.24, 6.55, 11.34], [8.02, 0.18, 11.31], [3.27, 1.16, 11.2], [7.98, 8.14, 11.32], [3.3, 10.73, 11.36], [6.94, 4.67, 11.72], [1.44, 2.43, 12.13], [1.4, 7.76, 12.18], [6.03, 1.18, 12.22], [5.98, 9.02, 12.25], [0.55, 11.29, 12.59], [4.16, 13.16, 13.12], [8.89, 6.82, 13.12], [4.16, 7.72, 13.12], [8.89, 1.53, 13.12], [4.16, 4.08, 13.12], [7.77, 11.29, 13.66], [2.34, 9.02, 14.0], [2.28, 1.18, 14.02], [6.92, 7.76, 14.07], [6.86, 2.44, 14.1], [1.43, 4.71, 14.43], [5.04, 6.58, 14.97], [0.31, 0.24, 14.97], [5.04, 1.14, 14.97], [0.31, 8.11, 14.97], [5.04, 10.66, 14.97], [8.65, 4.71, 15.51], [3.22, 2.44, 15.84], [3.17, 7.76, 15.87], [7.8, 1.18, 15.91], [7.75, 9.02, 15.94], [2.32, 11.29, 16.28], [5.93, 13.16, 16.81], [1.19, 6.82, 16.81], [5.93, 7.72, 16.81], [1.19, 1.53, 16.81], [5.93, 4.08, 16.81], [0.07, 11.29, 17.35], [4.11, 9.02, 17.69], [4.05, 1.18, 17.71], [8.69, 7.76, 17.76], [8.63, 2.44, 17.79], [3.2, 4.71, 18.12], [6.81, 6.58, 18.66], [2.08, 0.24, 18.66], [6.81, 1.14, 18.66], [2.08, 8.11, 18.66], [6.81, 10.66, 18.66], [0.96, 4.71, 19.2], [5.0, 2.45, 19.54], [4.92, 7.75, 19.56], [0.13, 1.2, 19.6], [0.03, 9.0, 19.64], [4.17, 11.3, 20.0], [7.73, 0.04, 20.5], [2.91, 6.79, 20.51], [7.64, 7.7, 20.53], [3.03, 1.5, 20.47], [7.74, 4.1, 20.55], [1.88, 11.29, 21.01], [5.81, 8.95, 21.35], [5.83, 1.22, 21.47], [0.94, 7.74, 21.45], [1.04, 2.47, 21.49], [4.99, 4.71, 21.82], [8.53, 6.64, 22.48], [3.86, 0.21, 22.35], [8.69, 1.15, 22.36], [3.77, 8.09, 22.35], [8.47, 10.68, 22.21], [2.73, 4.7, 22.86], [6.9, 2.48, 23.22], [6.55, 7.84, 23.3], [1.98, 1.12, 23.08], [1.74, 9.03, 23.33], [6.48, 12.58, 24.48], [0.34, 12.96, 23.92], [4.53, 6.76, 24.19], [9.31, 8.01, 24.11], [6.0, 2.98, 25.18], [9.27, 4.1, 24.3], [3.07, 11.54, 24.62], [7.63, 9.31, 24.84], [2.84, 8.08, 25.24], [8.89, 3.34, 48.15], [6.52, 3.38, 48.14], [0.24, 1.16, 48.12], [5.73, 5.6, 48.12], [8.9, 0.07, 46.21], [0.21, 4.46, 46.21], [6.53, 6.65, 46.18], [5.72, 2.3, 46.18], [5.75, 5.55, 44.26], [0.22, 1.18, 44.26], [6.53, 3.35, 44.24], [8.87, 3.4, 44.23], [5.76, 2.26, 42.31], [6.53, 6.66, 42.31], [0.22, 4.45, 42.3], [8.87, 0.12, 42.29], [8.91, 3.36, 40.36], [6.52, 3.38, 40.35], [0.21, 1.16, 40.34], [5.71, 5.6, 40.33], [8.9, 0.07, 38.41], [0.21, 4.48, 38.4], [6.51, 6.65, 38.39], [5.7, 2.32, 38.38], [5.74, 5.56, 36.45], [0.2, 1.19, 36.45], [6.51, 3.37, 36.44], [8.85, 3.42, 36.43], [5.73, 2.28, 34.5], [6.5, 6.68, 34.49], [0.19, 4.47, 34.48], [8.84, 0.14, 34.47], [8.88, 3.38, 32.55], [6.49, 3.4, 32.54], [0.18, 1.18, 32.53], [5.68, 5.62, 32.52], [8.86, 0.12, 30.62], [0.19, 4.48, 30.54], [6.49, 6.7, 30.61], [5.74, 2.32, 30.54], [5.77, 5.61, 28.68], [0.19, 1.24, 28.7], [6.56, 3.42, 28.59], [8.92, 3.49, 28.47], [5.7, 2.34, 26.65], [3.4, 2.67, 27.06], [0.39, 4.64, 26.52], [8.94, 0.25, 26.73], [9.4, 4.08, 49.34], [5.98, 2.62, 49.36], [9.24, 0.42, 49.33], [6.22, 6.34, 49.32], [5.73, 12.11, 48.15], [3.37, 12.15, 48.14], [6.55, 9.93, 48.12], [2.57, 1.21, 48.12], [5.75, 8.84, 46.21], [6.52, 0.07, 46.21], [3.37, 2.26, 46.18], [2.56, 11.08, 46.18], [2.6, 1.16, 44.26], [6.53, 9.95, 44.26], [3.37, 12.12, 44.24], [5.72, 12.17, 44.23], [2.6, 11.03, 42.31], [3.38, 2.28, 42.31], [6.53, 0.06, 42.3], [5.72, 8.89, 42.29], [5.75, 12.13, 40.36], [3.37, 12.15, 40.35], [6.52, 9.93, 40.34], [2.56, 1.22, 40.33], [5.74, 8.84, 38.41], [6.52, 0.09, 38.4], [3.36, 2.26, 38.39], [2.55, 11.09, 38.38], [2.58, 1.17, 36.45], [6.51, 9.97, 36.45], [3.35, 12.14, 36.44], [5.7, 12.19, 36.43], [2.58, 11.05, 34.5], [3.35, 2.3, 34.49], [6.5, 0.08, 34.48], [5.69, 8.91, 34.47], [5.72, 12.15, 32.55], [3.34, 12.17, 32.54], [6.49, 9.95, 32.53], [2.53, 1.24, 32.52], [5.7, 8.89, 30.61], [6.49, 0.07, 30.54], [3.39, 2.29, 30.62], [2.53, 11.1, 30.54], [2.54, 1.21, 28.7], [6.47, 9.92, 28.61], [3.35, 12.17, 28.59], [5.68, 12.17, 28.53], [2.46, 10.96, 26.78], [0.1, 11.04, 26.59], [6.62, 0.17, 26.7], [5.52, 8.65, 26.85], [6.24, 12.85, 49.34], [2.82, 11.39, 49.36], [6.08, 9.19, 49.33], [3.07, 1.95, 49.32], [2.58, 7.72, 48.15], [0.21, 7.76, 48.14], [3.39, 5.54, 48.12], [8.88, 9.98, 48.12], [2.59, 4.45, 46.21], [3.36, 8.84, 46.21], [0.22, 11.03, 46.18], [8.87, 6.69, 46.18], [8.91, 9.93, 44.26], [3.37, 5.56, 44.26], [0.22, 7.74, 44.24], [2.56, 7.78, 44.23], [8.91, 6.64, 42.31], [0.22, 11.05, 42.31], [3.37, 8.83, 42.3], [2.56, 4.5, 42.29], [2.6, 7.74, 40.36], [0.21, 7.76, 40.35], [3.37, 5.55, 40.34], [8.87, 9.99, 40.33], [2.59, 4.46, 38.41], [3.36, 8.86, 38.4], [0.2, 11.04, 38.39], [8.86, 6.7, 38.38], [8.89, 9.95, 36.45], [3.35, 5.58, 36.45], [0.2, 7.75, 36.44], [2.54, 7.81, 36.43], [8.88, 6.66, 34.5], [0.19, 11.07, 34.49], [3.34, 8.85, 34.48], [2.53, 4.52, 34.47], [2.57, 7.76, 32.55], [0.18, 7.78, 32.54], [3.34, 5.57, 32.53], [8.84, 10.01, 32.52], [2.57, 4.46, 30.61], [3.32, 8.85, 30.55], [0.17, 11.07, 30.57], [8.82, 6.69, 30.63], [8.86, 10.01, 28.62], [3.39, 5.46, 28.62], [0.14, 7.8, 28.73], [2.46, 7.68, 28.63], [8.71, 6.59, 26.99], [6.45, 6.41, 26.51], [3.22, 8.74, 26.71], [2.75, 4.8, 26.32], [3.09, 8.46, 49.34], [9.13, 7.01, 49.36], [2.93, 4.8, 49.33], [9.38, 10.72, 49.32]], "largest_force_eV_per_A": 0.02}, "notes_on_the_results": {"warnings": ["La₄O₄Se₃'s bare levels, and so the dipole, are those of its partly filled plane, and may be far from a real surface's. So may the line-up, where the crystals hardly bond.", "Alone, the slab of Si₃Ge has states deep in its gap, as a face that isn't fully reconstructed does. Its bare levels, the dipole and the work may therefore be far from a real surface's, and so may the line-up where the crystals hardly bond.", "The joined cell has rearranged, moving an atom of O in La₄O₄Se₃ by 2.2 Å, and another search could end elsewhere.", "The crystals have begun to react or mix, and the values include that. These atoms have lost at least half of their shortest bonds to their own crystal, and are bonded to the other: 2 Se of La₄O₄Se₃ (from Se to Si) and 1 O of La₄O₄Se₃ (from La to Si).", "Alone, the slab of La₄O₄Se₃ has rearranged, moving an atom of O by 4.2 Å. Its bare levels are that slab's, and the work is measured against it."]}, "run_times": ["structure search with the learned potential PET-MAD and D3 (266 atoms): 985 s on 16 vCPUs (AMD EPYC).", "r²SCAN+rVV10 potentials and edges of a bulk crystal in our DFT code, 2 runs (4 to 11 atoms): 4 to 9 s each on 16 vCPUs (AMD EPYC).", "HSE06 band edges of a bulk crystal in our DFT code, 2 runs (4 to 11 atoms): 7 to 18 s each on 16 vCPUs (AMD EPYC).", "r²SCAN+rVV10 relaxation of a slab in our DFT code, 3 runs (110 to 266 atoms): 349 to 2,389 s each on 16 vCPUs (AMD EPYC).", "r²SCAN+rVV10 single point of a slab in our DFT code, 3 runs (110 to 266 atoms): 57 to 398 s each on 16 vCPUs (AMD EPYC, Intel Xeon)."]}